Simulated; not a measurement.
{"formula": "Ba3Pt8Cu", "space_group": "R3m", "property": "plasma frequency and Fermi velocity", "method": {"name": "r²SCAN", "program": "The DFT code and BoltzTraP2 26.3.1", "known_error": "In our tests on 28 metals, its plasma frequencies missed the measured ones by 13% in the median and were mostly too high, most of all in the magnets Fe and FeSn, at 1.7 and 2.6 times the measured."}, "notes": ["BoltzTraP2 interpolated the bands from 98 irreducible k-points. The sums over the Fermi surface are at 300 K, without spin–orbit coupling. The plasma frequency is Drude's, unscreened. All electrons are taken to have one mean free path λ, which isn't calculated. Correlations that make electrons heavier are left out."], "caution": "The crystal's structure or ground state is in some doubt; see the notes after the results.", "structure": {"cell": {"a": 5.572, "c": 27.127}, "sites": [["Ba", "3a", 0, 0, 0], ["Ba", "3a", 0, 0, 0.1283], ["Ba", "3a", 0, 0, 0.5126], ["Pt", "3a", 0, 0, 0.3151], ["Pt", "3a", 0, 0, 0.8161], ["Pt", "9b", 0.1668, 0.8332, 0.3972], ["Pt", "9b", 0.1663, 0.8337, 0.9016], ["Cu", "3a", 0, 0, 0.6524]], "relaxed_in": "r²SCAN", "starting_structure": "a guess, made by putting other elements into a known structure and scaling its cell"}, "values": {"plasma_frequency_eV": 3.75, "rms_fermi_velocity_1e5_m_per_s": 4.11, "resistivity_times_mean_free_path_1e-16_ohm_m2": 16.1, "lowest_plasma_frequency_eV": 3.65, "highest_plasma_frequency_eV": 3.94, "resistivity_times_mean_free_path_along_best_axis_1e-16_ohm_m2": 13.7, "resistivity_times_mean_free_path_along_worst_axis_1e-16_ohm_m2": 17.6}, "ground_state": {"method": "r²SCAN", "program": "dft", "energy_above_hull_meV_per_atom": 105, "magnetic_order": "none"}, "notes_on_the_results": {"notes": ["The plasma frequency is 3.65 eV in the ab plane and 3.94 along c, with a root mean square of 3.75. On their own k-mesh, these sums have 0.64 states per eV and atom at the Fermi level.", "The resistivity times λ is 17.6 × 10⁻¹⁶ Ω m² in the ab plane and 13.7 along c, with a harmonic mean of 16.1.", "The remaining notes are on the crystal's structure and ground state.", "The crystal's relaxation moved far from the starting structure."]}, "run_times": {"this_property": ["r²SCAN single point with band energies (12 atoms, 196 k-points, bands at 42 k-points): 56 s on 4 vCPUs (Intel Xeon).", "r²SCAN single point with band energies, 2 runs (12 atoms, 196 k-points): 32 s (bands at 98 k-points) and 65 s (bands at 320 k-points) on 16 vCPUs (Intel Xeon).", "BoltzTraP2, band interpolation and Boltzmann transport, 2 runs (12 atoms, 7 bands): 6 s (42 irreducible k-points) and 6 s (98 irreducible k-points) on 4 vCPUs (AMD EPYC).", "Together these used 30 vCPU-minutes."]}}